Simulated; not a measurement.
{"material": "Pm-3m Ca₃PN(110) on Fm-3m CaF₂(110)", "family": "junctions of semiconductors and insulators", "design": {"substrate": "CaF2", "film": "Ca3PN", "fit": 1}, "method": "One abrupt interface between two stoichiometric slabs in vacuum, at 0 K, with the film strained to the substrate. Indices are on the axes of each space group's standard setting. Each crystal was relaxed beforehand in r²SCAN+rVV10 in VASP. The learned potential PET-MAD ranked its faces and endings, and with D3 chose the arrangement, and but for magnetic metals and some other magnets set the film's thinning and inner displacements and each slab's far face, which DFT holds as they are. r²SCAN+rVV10 in our DFT code (PAW, 480 eV, dipole correction) relaxed up to 6 Å on each side of the interface, and the same atoms of each slab alone, for up to three pairs of endings. The values are those of the pair with the highest work of separation less the cost of its two cuts, which is the potential's less what the bare slabs gain in DFT. Band edges are those of the unstrained bulk crystals in HSE06, plus any spin–orbit shift from r²SCAN in VASP, lined up by the atoms' potentials in each slab's middle, and followed to the interface along any field there.", "check_against_measurements": {"summary": "The valence offsets were compared with published measurements on 103 pairs, whatever face was measured, and the conduction offsets on 40, many of them derived from measured gaps. They were 0.91 and 0.93 eV off (root mean square). Half of the valence offsets were within 0.38 eV, but 19 missed by over 1 eV, and the worst by 3.9 eV. Sorted afterwards, those with a face that is said to be made neutral by a partly filled plane, or with a warning of a field, did no better than predicting no change, and those with a gap of over 6 eV were about 1.2 eV off. The work and the dipole are unchecked. About a fifth of the library was added after this comparison: most of its magnets, ordered alloys and semimetals, every crystal of over 24 atoms, and those with Pr, Nd or a noble gas.", "properties": {"valence offset": {"bar": "missed, with a mean error in a change of 0.92 eV, against a bar of 0.35 and 1.76 for predicting no change", "least_change_taken_as_resolved": "0.95 eV"}, "conduction offset": {"bar": "missed, with a mean error in a change of 0.70 eV, against a bar of 0.35 and 1.42 for predicting no change", "least_change_taken_as_resolved": "0.95 eV"}}}, "known_limit": "Our DFT code often warns that a k-mesh, which is shifted off Γ, lacks the crystal's symmetry. For 107 bulk crystals with that warning, the HSE06 gaps were within 0.1 eV of VASP's. Its effect on the slabs is untested.", "warnings": ["Nothing tests how far the two crystals would react in time, or whether this interface could be grown. Other faces, endings or oxygen contents can give very different values."], "caution": "Some of these results are doubtful; see the notes after them.", "substrate": {"formula": "CaF2", "space_group": "Fm-3m", "lattice_lengths_A": [5.427, 5.427, 5.427], "face": "(110)", "cells_in_the_ending": 1, "outer_planes_before_relaxing": "CaF₂, CaF₂ at 1.9 Å", "on_the_relaxed_bare_face": "each element's outermost atom lies at a depth of 0.0 Å for F and 0.2 Å for Ca", "hse06_gap_eV": 9.49, "r2scan_rvv10_gap_without_spin_orbit_coupling_eV": 7.94, "spin_orbit_coupling_included": false, "bare_ionisation_energy_eV": 8.78, "bare_electron_affinity_eV": -0.71}, "film": {"formula": "Ca3PN", "space_group": "Pm-3m", "lattice_lengths_A": [4.697, 4.697, 4.697], "face": "(110)", "cells_in_the_ending": 1, "outer_planes_before_relaxing": "Ca, CaPN at 1.7 Å (the cut goes through a plane of Ca₂, and leaves it partly filled, with Ca)", "on_the_relaxed_bare_face": "each element's outermost atom lies at a depth of 0.0 Å for Ca, 1.0 Å for N and 1.3 Å for P", "note": "The lattice lengths are the unstrained crystal's, and the bare levels the strained film's.", "hse06_gap_eV": 1.62, "r2scan_rvv10_gap_without_spin_orbit_coupling_eV": 1.11, "spin_orbit_coupling_included": false, "bare_ionisation_energy_eV": 2.18, "bare_electron_affinity_eV": 0.56}, "fit": "2 cells of Ca₃PN(110) on 3 of CaF₂(110), with [1-10] along [1-1-2], in 62.5 Å² and 160 atoms; the film is strained by +0.1% and +0.1% in the plane and +0.1% along its normal", "values": {"valence_offset_eV": 6.94, "conduction_offset_eV": -0.94, "work_of_separation_J_per_m2": 0.99, "shortest_distance_across_A": 2.27, "interface_dipole_eV": 0.33, "alignment": "straddling (type I), with the lower conduction edge in Ca₃PN and the higher valence edge in Ca₃PN"}, "standard_errors": {}, "definitions": {"valence_offset_eV": "The film's valence edge less the substrate's.", "conduction_offset_eV": "The film's conduction edge less the substrate's.", "work_of_separation_J_per_m2": "The energy to part the interface into two relaxed slabs, with the film still strained.", "shortest_distance_across_A": "The shortest distance between an atom of the substrate and one of the film.", "interface_dipole_eV": "How far joining raises the film's levels against the substrate's, from where a common vacuum level puts them."}, "search": ["the learned potential PET-MAD, with D3's dispersion, relaxed 32 placings, and has a work of separation of 1.36 J/m² for this one", "CaF₂ ends, before relaxing and in one cell of its face, in CaF₂, CaF₂ at 1.9 Å", "Ca₃PN ends, before relaxing and in one cell of its face, in Ca, CaPN at 1.7 Å (the cut goes through a plane of Ca₂, and leaves it partly filled, with Ca)"], "other_endings": [], "bonding": "shortest distance across 2.27 Å (Ca–F, the film's atom first); contacts within 1.17 times their covalent radii and 0.7 Å of both atoms' shortest: Ca–F 11.2 per nm² at 2.27–2.72 Å, N–Ca 1.6 per nm² at 2.47 Å, Ca–Ca 1.6 per nm² at 2.93 Å, P–Ca 1.6 per nm² at 3.08 Å", "structure": {"cell_A": [[3.837, 5.427, 0.0], [-7.675, 5.427, 0.0], [0.0, 0.0, 56.0]], "symbols": "Ca F F Ca F F Ca F F Ca F F Ca F F Ca F F Ca F F Ca F F Ca F F Ca F F Ca F F Ca F F Ca F F Ca F F Ca F F Ca F F Ca F F Ca F F Ca F F Ca F F Ca F F Ca F F Ca F F Ca F F Ca F F Ca F F Ca F F Ca F F Ca F F Ca F F Ca Ca P N Ca Ca Ca P N Ca Ca Ca P N Ca Ca Ca P N Ca Ca Ca P N Ca Ca Ca P N Ca Ca Ca P N Ca Ca Ca P N Ca Ca Ca P N Ca Ca Ca P N Ca Ca Ca P N Ca Ca Ca P N Ca Ca Ca P N Ca Ca Ca P N Ca", "substrate_atoms": 90, "positions_from_the_learned_potential_A": [[-1.92, 8.14, 7.57], [-3.83, 9.43, 7.39], [-3.83, 6.85, 7.38], [-3.84, 5.43, 9.24], [-1.92, 6.78, 9.34], [-5.75, 4.08, 9.34], [-1.92, 8.14, 11.26], [-3.84, 9.5, 11.23], [-3.84, 6.78, 11.22], [-3.84, 5.43, 13.15], [-1.92, 6.78, 13.15], [-5.76, 4.07, 13.15], [-1.92, 8.14, 15.07], [-3.84, 9.5, 15.07], [-3.84, 6.78, 15.07], [-3.84, 5.43, 16.99], [-1.92, 6.78, 16.99], [-5.76, 4.07, 16.99], [-1.92, 8.14, 18.91], [-3.84, 9.5, 18.91], [-3.84, 6.78, 18.91], [-3.85, 5.44, 20.77], [-1.91, 6.79, 20.9], [-1.92, 9.5, 20.89], [-1.9, 8.12, 22.76], [-3.85, 9.42, 22.76], [-3.84, 6.79, 22.79], [-3.78, 5.45, 24.6], [-1.97, 6.86, 24.81], [-5.73, 4.13, 24.94], [-5.75, 8.14, 7.57], [0.0, 4.0, 7.39], [0.0, 1.43, 7.38], [-7.67, 5.43, 9.24], [-5.75, 6.78, 9.34], [1.92, 4.08, 9.34], [-5.76, 8.14, 11.26], [0.0, 4.07, 11.23], [0.0, 1.35, 11.22], [0.0, 0.0, 13.15], [-5.76, 6.78, 13.15], [1.92, 4.07, 13.15], [-5.76, 8.14, 15.07], [0.0, 4.07, 15.07], [0.0, 1.36, 15.07], [-7.67, 5.43, 16.99], [-5.76, 6.78, 16.99], [1.92, 4.07, 16.99], [1.92, 2.71, 18.91], [0.0, 4.07, 18.91], [0.0, 1.36, 18.91], [-3.84, 10.85, 20.73], [-5.75, 6.79, 20.87], [1.92, 4.07, 20.89], [1.88, 2.69, 22.77], [0.04, 4.09, 22.87], [0.0, 1.33, 22.7], [3.76, 5.35, 24.42], [-5.83, 6.68, 24.75], [1.89, 4.22, 24.99], [-1.92, 2.71, 7.57], [-3.83, 4.0, 7.39], [0.0, 6.85, 7.38], [0.0, 5.43, 9.24], [1.92, 6.78, 9.34], [-1.92, 4.08, 9.34], [-1.92, 2.71, 11.26], [-3.84, 4.07, 11.23], [0.0, 6.78, 11.22], [0.0, 5.43, 13.15], [1.92, 6.78, 13.15], [-1.92, 4.07, 13.15], [-1.92, 2.71, 15.07], [-3.84, 4.07, 15.07], [0.0, 6.78, 15.07], [0.0, 5.43, 16.99], [1.92, 6.78, 16.99], [-1.92, 4.07, 16.99], [-1.92, 2.71, 18.91], [-3.84, 4.07, 18.91], [-0.0, 6.78, 18.91], [0.01, 5.43, 20.8], [1.9, 6.79, 20.87], [-1.91, 4.09, 20.88], [-1.9, 2.75, 22.71], [-3.85, 4.07, 22.81], [0.0, 6.8, 22.87], [-0.02, 5.55, 24.81], [-1.8, 1.39, 24.65], [-1.9, 4.13, 24.7], [-2.41, 2.8, 48.62], [1.99, 4.95, 47.58], [0.14, 2.34, 47.28], [0.29, 6.62, 47.56], [-0.89, 4.95, 46.1], [-2.84, 2.19, 45.59], [0.23, 2.47, 44.2], [2.09, 5.1, 44.13], [-1.72, 3.77, 44.21], [-2.67, 2.43, 42.55], [-0.75, 5.14, 42.55], [2.13, 5.14, 40.89], [0.21, 2.43, 40.89], [0.21, 6.5, 40.89], [-0.75, 5.14, 39.23], [-2.67, 2.43, 39.23], [0.21, 2.43, 37.57], [2.13, 5.14, 37.57], [-1.71, 3.79, 37.57], [-2.67, 2.43, 35.91], [-0.75, 5.14, 35.91], [2.13, 5.14, 34.24], [0.21, 2.43, 34.24], [0.21, 6.5, 34.24], [-0.75, 5.14, 32.58], [-2.67, 2.43, 32.58], [0.3, 2.58, 30.9], [2.07, 5.15, 31.13], [-1.74, 3.76, 30.9], [-2.76, 2.16, 29.39], [-0.93, 5.07, 28.97], [1.93, 4.62, 27.34], [0.16, 2.37, 28.02], [0.27, 6.48, 27.29], [-2.13, 2.71, 26.44], [-6.25, 5.51, 48.62], [-1.85, 7.67, 47.58], [-3.7, 5.05, 47.28], [-3.54, 9.34, 47.56], [-4.73, 7.66, 46.1], [-6.68, 4.91, 45.59], [-3.6, 5.18, 44.2], [-1.74, 7.82, 44.13], [-5.56, 6.48, 44.21], [-6.51, 5.14, 42.55], [-4.59, 7.86, 42.55], [-1.71, 7.86, 40.89], [-3.63, 5.14, 40.89], [-3.63, 9.21, 40.89], [-4.59, 7.86, 39.23], [-6.51, 5.14, 39.23], [-3.63, 5.14, 37.57], [-1.71, 7.86, 37.57], [-5.55, 6.5, 37.57], [-6.51, 5.14, 35.91], [-4.59, 7.86, 35.91], [-1.71, 7.86, 34.24], [-3.63, 5.14, 34.24], [-3.63, 9.21, 34.24], [-4.59, 7.86, 32.58], [-6.51, 5.14, 32.58], [-3.67, 5.06, 30.91], [-1.75, 7.85, 31.07], [-5.54, 6.48, 30.93], [-6.86, 4.99, 29.6], [-4.43, 7.62, 29.13], [-1.82, 7.84, 26.93], [-3.56, 5.07, 27.75], [-3.54, 9.37, 27.62], [-6.09, 5.7, 26.83]], "relaxed_positions_A": [[-1.92, 8.14, 7.57], [-3.83, 9.43, 7.39], [-3.83, 6.85, 7.38], [-3.84, 5.43, 9.24], [-1.92, 6.78, 9.34], [-5.75, 4.08, 9.34], [-1.92, 8.14, 11.26], [-3.84, 9.5, 11.23], [-3.84, 6.78, 11.22], [-3.84, 5.43, 13.15], [-1.92, 6.78, 13.15], [-5.76, 4.07, 13.15], [-1.92, 8.14, 15.07], [-3.84, 9.5, 15.07], [-3.84, 6.78, 15.07], [-3.84, 5.43, 16.99], [-1.92, 6.78, 16.99], [-5.76, 4.07, 16.99], [-1.92, 8.14, 18.91], [-3.84, 9.5, 18.91], [-3.84, 6.78, 18.91], [-3.84, 5.44, 20.82], [-1.91, 6.79, 20.85], [-1.92, 9.5, 20.84], [-1.89, 8.13, 22.78], [-3.87, 9.41, 22.71], [-3.84, 6.79, 22.74], [-3.75, 5.44, 24.57], [-1.98, 6.87, 24.74], [-5.69, 4.11, 24.73], [-5.75, 8.14, 7.57], [0.0, 4.0, 7.39], [0.0, 1.43, 7.38], [-7.67, 5.43, 9.24], [-5.75, 6.78, 9.34], [1.92, 4.08, 9.34], [-5.76, 8.14, 11.26], [0.0, 4.07, 11.23], [0.0, 1.35, 11.22], [0.0, 0.0, 13.15], [-5.76, 6.78, 13.15], [1.92, 4.07, 13.15], [-5.76, 8.14, 15.07], [0.0, 4.07, 15.07], [0.0, 1.36, 15.07], [-7.67, 5.43, 16.99], [-5.76, 6.78, 16.99], [1.92, 4.07, 16.99], [1.92, 2.71, 18.91], [0.0, 4.07, 18.91], [0.0, 1.36, 18.91], [-3.84, 10.84, 20.78], [-5.76, 6.79, 20.84], [1.92, 4.07, 20.83], [1.86, 2.69, 22.83], [0.02, 4.04, 22.74], [0.0, 1.29, 22.68], [3.74, 5.27, 24.46], [-5.82, 6.65, 24.64], [1.83, 4.18, 24.82], [-1.92, 2.71, 7.57], [-3.83, 4.0, 7.39], [0.0, 6.85, 7.38], [0.0, 5.43, 9.24], [1.92, 6.78, 9.34], [-1.92, 4.08, 9.34], [-1.92, 2.71, 11.26], [-3.84, 4.07, 11.23], [0.0, 6.78, 11.22], [0.0, 5.43, 13.15], [1.92, 6.78, 13.15], [-1.92, 4.07, 13.15], [-1.92, 2.71, 15.07], [-3.84, 4.07, 15.07], [0.0, 6.78, 15.07], [0.0, 5.43, 16.99], [1.92, 6.78, 16.99], [-1.92, 4.07, 16.99], [-1.92, 2.71, 18.91], [-3.84, 4.07, 18.91], [0.0, 6.78, 18.91], [0.01, 5.42, 20.86], [1.91, 6.78, 20.82], [-1.92, 4.08, 20.81], [-1.89, 2.72, 22.7], [-3.82, 4.06, 22.72], [-0.0, 6.79, 22.81], [-0.04, 5.58, 24.88], [-1.8, 1.38, 24.58], [-1.89, 4.13, 24.58], [-2.43, 2.8, 48.56], [1.98, 4.95, 47.52], [0.12, 2.34, 47.22], [0.28, 6.62, 47.5], [-0.91, 4.94, 46.04], [-2.85, 2.19, 45.53], [0.22, 2.46, 44.14], [2.08, 5.1, 44.07], [-1.74, 3.77, 44.15], [-2.68, 2.43, 42.49], [-0.77, 5.14, 42.49], [2.11, 5.14, 40.83], [0.19, 2.43, 40.83], [0.19, 6.5, 40.83], [-0.77, 5.14, 39.17], [-2.68, 2.43, 39.17], [0.19, 2.43, 37.51], [2.11, 5.14, 37.51], [-1.72, 3.78, 37.51], [-2.68, 2.43, 35.84], [-0.77, 5.14, 35.84], [2.11, 5.14, 34.18], [0.19, 2.43, 34.18], [0.19, 6.5, 34.18], [-0.77, 5.14, 32.52], [-2.68, 2.43, 32.52], [0.27, 2.56, 30.83], [2.07, 5.12, 30.93], [-1.76, 3.76, 30.81], [-2.75, 2.2, 29.33], [-0.95, 5.11, 28.95], [1.93, 4.7, 27.37], [0.17, 2.45, 27.94], [0.28, 6.51, 27.14], [-2.12, 2.74, 26.37], [-6.26, 5.51, 48.56], [-1.86, 7.66, 47.52], [-3.71, 5.05, 47.22], [-3.56, 9.34, 47.5], [-4.74, 7.66, 46.04], [-6.69, 4.91, 45.53], [-3.62, 5.18, 44.14], [-1.76, 7.82, 44.07], [-5.57, 6.48, 44.15], [-6.52, 5.14, 42.49], [-4.6, 7.85, 42.49], [-1.72, 7.85, 40.83], [-3.64, 5.14, 40.83], [-3.64, 9.21, 40.83], [-4.6, 7.85, 39.17], [-6.52, 5.14, 39.17], [-3.64, 5.14, 37.51], [-1.72, 7.85, 37.51], [-5.56, 6.5, 37.51], [-6.52, 5.14, 35.84], [-4.6, 7.85, 35.84], [-1.72, 7.85, 34.18], [-3.64, 5.14, 34.18], [-3.64, 9.21, 34.18], [-4.6, 7.85, 32.52], [-6.52, 5.14, 32.52], [-3.68, 5.06, 30.86], [-1.76, 7.84, 30.9], [-5.55, 6.48, 30.83], [-6.82, 4.99, 29.5], [-4.46, 7.66, 29.11], [-1.83, 7.88, 26.89], [-3.54, 5.11, 27.62], [-3.52, 9.49, 27.41], [-6.06, 5.83, 26.77]], "largest_force_eV_per_A": 0.017}, "notes_on_the_results": {"warnings": ["Ca₃PN's bare levels, and so the dipole, are those of its partly filled plane, and may be far from a real surface's. So may the line-up, where the crystals hardly bond.", "The joined cell has rearranged, moving an atom of Ca in Ca₃PN by 1.2 Å, and another search could end elsewhere."]}, "run_times": ["structure search with the learned potential PET-MAD and D3 (160 atoms): 317 s on 16 vCPUs (Intel Xeon).", "r²SCAN+rVV10 potentials and edges of a bulk crystal in our DFT code, 2 runs (3 to 5 atoms): 4 to 9 s each on 16 vCPUs (AMD EPYC, Intel Xeon).", "HSE06 band edges of a bulk crystal in our DFT code, 2 runs (3 to 5 atoms): 5 to 7 s each on 16 vCPUs (AMD EPYC, Intel Xeon).", "r²SCAN+rVV10 relaxation of a slab in our DFT code (160 atoms): 3,370 s on 16 vCPUs (Intel Xeon).", "r²SCAN+rVV10 single point of a slab in our DFT code, 3 runs (70 to 160 atoms): 39 to 187 s each on 16 vCPUs (AMD EPYC, Intel Xeon).", "r²SCAN+rVV10 relaxation of a slab in our DFT code, 2 runs (70 to 90 atoms): 113 to 165 s each on 16 vCPUs (Intel Xeon)."]}